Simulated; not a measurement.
{"formula": "BeInPO4", "space_group": "Pna2_1", "property": "orbital make-up of the electronic states", "method": {"name": "r²SCAN, with Löwdin's projections of the states", "program": "our DFT code", "known_error": "In our tests on 61 crystals, our DFT code and VASP agreed within 0.05 eV on a centre and 1 point on a share nine times in ten, but another choice of orbitals often changes a share by 10 to 60% of itself, and typically moves a centre by 0.1 eV, or by 0.3 for an early metal's d and 0.7 for a metal's p."}, "notes": ["Our DFT code projects the states on free atoms' orbitals, made orthogonal by Löwdin's method, and our own script averages over energy, so counts and shares are approximate.", "A shell's centre is the mean energy of the middle 80% of its filled states, over all its element's atoms, and its marks are the means around their 10% and 90% points. Its count includes its share of the bonds, so a formally empty shell has one too.", "What a shell has below the lowest energy that is counted, as in the 2s bands of N, O and F, is left out, so its count can be short.", "Energies are from the valence-band top, and states are counted down to −12 eV, or −17 for In 5s. A shell may have gaps between its marks, so its centre is a mean and needn't be a level. Weight in a distant band can pull a mark far out, and the centre too.", "The shares of the highest filled and the lowest empty state are means over any states that are degenerate with them. Those within 0.3 eV can differ, since a flatter band nearby can outweigh that state.", "The rest of the states lies in shells that aren't named, such as most elements' outer s, or in no orbital, as between the atoms.", "These states are calculated without spin–orbit coupling, which would split In 5p.", "The remaining notes are on the crystal's structure and ground state.", "The gap in r²SCAN is typically 20 to 30% too narrow, by our tests."], "values": {"filled_shells": {"In 5s": {"electrons_per_atom": 1.6, "centre_eV": -2.44, "lower_mark_eV": -6.2, "upper_mark_eV": -0.3}, "In 5p": {"electrons_per_atom": 0.7, "centre_eV": -3.76, "lower_mark_eV": -6.9, "upper_mark_eV": -1.1}, "P 3p": {"electrons_per_atom": 1.1, "centre_eV": -7.55, "lower_mark_eV": -8.7, "upper_mark_eV": -4.9}, "O 2p": {"electrons_per_atom": 5.0, "centre_eV": -5.14, "lower_mark_eV": -8.8, "upper_mark_eV": -2.8}}, "shares_within_0.3_eV_of_the_valence_band_top_percent": {"In 5s": 70, "O 2p": 18, "In 5p": 6, "P 3p": 1, "the rest": 6}, "shares_within_0.3_eV_of_the_conduction_band_bottom_percent": {"In 5p": 76, "O 2p": 7, "In 5s": 4, "P 3p": 1, "the rest": 12}, "shares_of_the_highest_filled_state_percent": {"In 5s": 71, "O 2p": 20, "In 5p": 5, "the rest": 4}, "shares_of_the_lowest_empty_state_percent": {"In 5p": 77, "O 2p": 6, "In 5s": 2, "P 3p": 1, "the rest": 14}}, "structure": {"cell": {"a": 9.516, "b": 7.904, "c": 4.762}, "sites": [["Be", "4a", 0.1438, 0.1156, 0], ["In", "4a", 0.0565, 0.3644, 0.4792], ["P", "4a", 0.165, 0.9156, 0.5029], ["O", "4a", 0.0198, 0.8363, 0.5511], ["O", "4a", 0.1785, 0.0804, 0.6742], ["O", "4a", 0.1894, 0.9552, 0.1909], ["O", "4a", 0.2225, 0.2895, 0.1038]], "relaxed_in": "r²SCAN", "starting_structure": "a guess, made by putting other elements into another crystal's structure, and relaxing or resizing it with learned potentials"}, "ground_state": {"method": "r²SCAN", "program": "our DFT code", "energy_above_hull_meV_per_atom": 0, "magnetic_order": "none"}, "run_times": {"this_property": ["Our DFT code, r²SCAN single point with density of states (28 atoms, 72 k-points, 504-point k-mesh for the density of states): 71 s on 16 vCPUs (AMD EPYC)."]}}